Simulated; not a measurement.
{"formula": "CaB2S4", "space_group": "R-3", "property": "elastic stiffness", "method": {"name": "r²SCAN, from the stresses under strains of about 1% with the atoms relaxed, at 0 K", "program": "dft", "known_error": "In our tests of r²SCAN on semiconductors and insulators without moments, the bulk modulus was typically 6% from the measured one (167 crystals), and the shear modulus 4%, mostly too high (57)."}, "notes": ["The constants are the independent ones, in Voigt's notation, with x along a and y in the plane of a and b.", "The first three moduli are a polycrystal's, as Hill's means of Reuss's and Voigt's bounds, and they give the sound speeds and the Debye temperature. The hydrostatic bulk modulus is a single crystal's, in the limit of zero pressure. The minimum conductivity is Cahill's estimate of what vibrations alone would carry in the same solid fully disordered, at high temperature, and isn't the crystal's.", "An elastically stable crystal can still have unstable vibrations.", "The remaining notes are on the crystal's structure and ground state.", "The gap in r²SCAN is typically 20 to 30% too narrow, by our tests."], "caution": "Some of these results are doubtful; see the notes after them.", "values": {"bulk_modulus_GPa": 31.1, "shear_modulus_GPa": 11.0, "young_modulus_GPa": 29.6, "poisson_ratio": 0.34, "elastically_stable": true, "elastic_constants_GPa": {"C11": 84.6, "C12": 37.6, "C13": 8.7, "C33": 36.9, "C44": 3.0, "C14": -1.2, "C15": 1.1}, "density_g_per_cm3": 2.15, "hydrostatic_bulk_modulus_GPa": 27.0, "bulk_modulus_bounds_GPa": [27.0, 35.1], "shear_modulus_bounds_GPa": [6.1, 16.0], "universal_anisotropy_index": 8.4, "bulk_over_shear_modulus": 2.82, "young_moduli_along_x_y_z_GPa": [65.4, 65.4, 35.7], "linear_compressibilities_along_x_y_z_per_TPa": [6.47, 6.47, 24.0], "longitudinal_sound_speed_km_per_s": 4.61, "transverse_sound_speed_km_per_s": 2.26, "mean_sound_speed_km_per_s": 2.54, "debye_temperature_K": 275, "minimum_lattice_thermal_conductivity_W_per_m_K": 0.67}, "structure": {"cell": {"a": 8.559, "c": 20.776}, "sites": [["Ca", "3a", 0, 0, 0], ["Ca", "6c", 0, 0, 0.1886], ["B", "18f", 0.0382, 0.2197, 0.583], ["S", "18f", 0.0406, 0.2353, 0.4128], ["S", "18f", 0.0456, 0.2743, 0.9079]], "relaxed_in": "r²SCAN", "starting_structure": "a guess, made by putting other elements into another crystal's structure, and relaxing or resizing it with learned potentials"}, "ground_state": {"method": "r²SCAN", "program": "dft", "energy_above_hull_meV_per_atom": 41, "magnetic_order": "none"}, "notes_on_the_results": {"notes": ["The crystal is so anisotropic that its polycrystal's shear modulus, and what follows from that, is only a rough guide.", "The remaining notes are on the crystal's structure and ground state.", "Another structure of this formula, one built by analogy with a form of CaGa₂S₄, in space group Cccm, lies 41 meV per atom below the crystal."]}, "run_times": {"this_property": ["r²SCAN relaxation in a fixed cell for the elastic constants, 5 runs (21 atoms, 50 k-points): from 6 s (2 steps) to 72 s (7 steps) on 16 vCPUs, summing to 3.3 min."]}}